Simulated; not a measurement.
{"property": "how strain changes a point defect's energies", "host": "zinc-blende AlAs", "formula": "AlAs", "defect": "Zn on a site of Al", "symbol": "Zn_Al", "method": "Plane-wave PAW DFT, in a supercell of 256 sites with one k-point away from Γ, Gaussian smearing of 0.01 eV and no symmetry, at 0 K and without vibrations, dispersion or spin–orbit coupling. Each charge starts from its own lowest site, structure and spin, which a search of many sites, rebonded shapes and random moves had found in r²SCAN and HSE06, without strain. HSE06 relaxed the atoms to 0.005 eV/Å without strain, and to 0.01 at each strain of the series. DD-r²SCAN and r²SCAN each moved the atoms again, without strain. Each method has its own lattice and elastic constants, and its cutoff's middle is 390 eV in HSE06, 450 eV in DD-r²SCAN and 450 eV in r²SCAN. DD-r²SCAN is a dielectric-dependent global hybrid on r²SCAN, whose 12.1% of exact exchange is the inverse of r²SCAN's optical permittivity. G₀W₀ gives only the slope of the host's gap, on r²SCAN's orbitals and lattice and among 6×6×6 k-points. Each relaxed cell was searched for lower electronic states, with an open shell's net spin held. A strained one starts from the unstrained structure and magnetic order, so another form may come lower under strain. Dipoles come from the stress less the perfect supercell's, averaged over the defect's own symmetry. Charged formation energies have Kumagai and Oba's correction, with r²SCAN's static permittivity and its slope in the strain. Their dipoles take the band edge's own slope, in place of the program's estimated offset.", "known_error": "Against measurements, and as a share of their mean size, HSE06 missed the volumes of 12 dopants in Si, Ge, GaAs and diamond by 20% on average, the pressure shifts of 16 levels in Si, Ge, GaAs and InP by 19%, and the traceless dipoles of 6 defects in Si and diamond by 26%, with every clear sign right. Most of those levels' shifts are largely the band's own. No other host was checked, and so no oxide or nitride.", "definitions": "Strain and stress are positive in tension. The conventional cell's a lies along x and its b in the plane of x and y, and tensors are listed as xx, yy, zz, yz, xz and xy. The elastic dipole is minus the formation energy's slope in the strain, with the atoms' chemical potentials fixed. The relaxation volume is that energy's slope in the pressure, where 1 Å³ is 6.24 meV/GPa. It's the crystal's change of volume at a fixed number of sites. An atom's listed neighbours are only its nearest, and may leave out bonds that are over about a tenth longer. A charged defect's values depend on where its electrons go, and have the Fermi level tied to the valence band's top unless they name the conduction band. Where a strain splits either edge, dipoles and slopes take its mean, while the series takes the highest valence state and the lowest conduction one. Under biaxial strain the crystal is a film on the named plane with a free face, and under uniaxial stress a bar along the named direction with free sides, both by linear elasticity. Slopes are for the printed orientation under each equivalent plane or direction. The series takes at each sign the one that lowers the energy most, as if the defect could turn. Each charge is oriented and turned by itself, so the difference of two charges' printed slopes needn't be a level's.", "notes": [], "host_crystal": {"space_group": "F-43m", "a_b_c_Å": {"HSE06": [5.683, 5.683, 5.683], "DD-r²SCAN": [5.668, 5.668, 5.668], "r²SCAN": [5.679, 5.679, 5.679]}, "volume_per_atom_Å3": {"HSE06": 22.94, "DD-r²SCAN": 22.76, "r²SCAN": 22.89}, "bulk_modulus_GPa": {"HSE06": 76, "DD-r²SCAN": 78, "r²SCAN": 76}, "elastic_constants_in_HSE06_GPa": {"C11": 116, "C12": 55, "C44": 57}, "band_gap_eV": {"HSE06": 2.09, "DD-r²SCAN": 2.34, "r²SCAN": 1.81}, "gap_under_pressure_meV_per_GPa": {"HSE06": -21.4, "DD-r²SCAN": -18.2, "r²SCAN": -19.6, "G₀W₀": -13.2}, "dipole_to_add_per_unit_charge_for_the_conduction_band_in_HSE06_eV": [-1.6, -1.6, -1.6, 0.0, 0.0, 0.0]}, "states": [{"charge": 0, "net_spin_μB": 1, "structure_in_HSE06": {"point_group_within_0.04_Å": "3m", "in_words": "One Zn has 4 As at 2.45 to 2.58 Å, and lies on a site of Al, which in the perfect crystal has 4 neighbours at a mean 2.46 Å. The largest moments, in μB, are 0.21 on As.", "nearest_atoms_Å": ["Zn 0.00 0.00 0.00", "As -1.37 1.37 1.49", "As -1.37 -1.50 -1.37", "As 1.49 1.37 -1.37", "As 1.49 -1.49 1.49"]}, "Bader_charges_and_volumes_in_HSE06": "Zn +0.60 e and 16.0 Å³; the perfect host's Al +2.07 e and 7.4 Å³; the perfect host's As -2.07 e and 38.5 Å³", "elastic_dipole_eV": {"HSE06": [0.4, 0.4, 0.4, 2.1, -2.1, 2.1], "DD-r²SCAN": [0.1, 0.1, 0.1, 2.2, -2.2, 2.2], "r²SCAN": [-0.1, -0.1, -0.1, 2.2, -2.2, 2.2]}, "relaxation_volume_Å3": {"HSE06": 0.9, "DD-r²SCAN": 0.3, "r²SCAN": -0.2}, "slopes_of_the_formation_energy": {"meV_per_%_of_biaxial_strain": {"(0 0 1), (0 1 0), (1 0 0)": {"HSE06": -5, "DD-r²SCAN": -1, "r²SCAN": 1}}, "meV_per_%_of_strain_under_uniaxial_stress": {"[1 1 0], [1 0 -1], [0 1 1]": {"HSE06": -24, "DD-r²SCAN": -23, "r²SCAN": -22}, "[1 -1 0], [0 1 -1], [1 0 1]": {"HSE06": 19, "DD-r²SCAN": 21, "r²SCAN": 23}}}}, {"charge": -1, "net_spin_μB": 0, "structure_in_HSE06": {"point_group_within_0.04_Å": "-43m", "in_words": "One Zn has 4 As at 2.46 to 2.47 Å, and lies on a site of Al, which in the perfect crystal has 4 neighbours at a mean 2.46 Å.", "nearest_atoms_Å": ["Zn 0.00 0.00 0.00", "As -1.42 -1.42 -1.42", "As 1.42 1.42 -1.42", "As 1.42 -1.42 1.42", "As -1.42 1.42 1.43"]}, "Bader_charges_and_volumes_in_HSE06": "Zn +0.62 e and 15.6 Å³", "elastic_dipole_eV": {"HSE06": [0.4, 0.4, 0.4, 0.0, 0.0, 0.0], "DD-r²SCAN": [0.2, 0.2, 0.2, 0.0, 0.0, 0.0], "r²SCAN": [0.0, 0.0, 0.0, 0.0, 0.0, 0.0]}, "relaxation_volume_Å3": {"HSE06": 0.9, "DD-r²SCAN": 0.5, "r²SCAN": 0.0}, "relaxation_volume_with_the_Fermi_level_at_the_conduction_band_Å3": {"HSE06": 4.3, "DD-r²SCAN": 3.4, "r²SCAN": 3.2}, "slopes_of_the_formation_energy": {"meV_per_%_of_biaxial_strain": {"(0 0 1), (0 1 0), (1 0 0)": {"HSE06": -4, "DD-r²SCAN": -2, "r²SCAN": 0}}, "meV_per_%_of_strain_under_uniaxial_stress": {"[1 1 0], [1 -1 0], [1 0 -1], [0 1 1], [0 1 -1], [1 0 1]": {"HSE06": -2, "DD-r²SCAN": -1, "r²SCAN": 0}}}}], "levels": [{"transition": "(0/-1)", "above_the_valence_band_eV": {"HSE06": 0.13, "DD-r²SCAN": 0.22, "r²SCAN": 0.08}, "growth_of_its_distance_from_the_valence_band_meV_per_GPa": {"HSE06": 0, "DD-r²SCAN": 1, "r²SCAN": 1}, "growth_of_its_distance_from_the_conduction_band_meV_per_GPa": {"HSE06": -21, "DD-r²SCAN": -19, "r²SCAN": -21}}], "agreement_of_the_methods": "Each of the defect's volumes and slopes has 3 methods. Of the 6 that aren't close to zero, they differ on the sign of 1 (the volume of the charge 0), and their range is a median 21% of the largest size.", "series_in_HSE06": {"hydrostatic_pressure": {"volume_change_%": [-1.5, 0.0, 1.5], "pressure_GPa": [1.17, 0.0, -1.1], "band_gap_eV": [2.066, 2.091, 2.114], "charge_0": {"change_in_formation_energy_meV": [6, 0, -8], "mean_distance_from_Zn_to_its_4_nearest_As_Å": [2.464, 2.48, 2.496]}, "charge_-1": {"change_in_formation_energy_meV": [6, 0, -8], "mean_distance_from_Zn_to_its_4_nearest_As_Å": [2.45, 2.465, 2.48]}, "(0/-1)_above_the_valence_band_eV": [0.127, 0.126, 0.126]}, "biaxial_strain_on_(0 0 1)_unless_another_is_named": {"strain_%": [-2.0, -1.0, 0.0, 1.0, 2.0], "stress_GPa": [-2.53, -1.23, 0.0, 1.15, 2.24], "volume_change_per_unit_strain": 1.05, "band_gap_eV": [1.918, 2.006, 2.091, 1.98, 1.877], "rise_of_the_valence_top_beyond_its_mean_slope_meV": [76, 36, 0, 65, 129], "what_spin–orbit_coupling_would_add_to_that_rise_meV": [1, 0, 0, -27, -43], "charge_0": {"change_in_formation_energy_meV": [-65, -22, 0, -28, -81], "mean_distance_from_Zn_to_its_4_nearest_As_Å": [2.454, 2.464, 2.48, 2.482, 2.492]}, "charge_-1": {"change_in_formation_energy_meV": [-70, -32, 0, -71, -140], "mean_distance_from_Zn_to_its_4_nearest_As_Å": [2.446, 2.455, 2.465, 2.475, 2.485]}, "(0/-1)_above_the_valence_band_eV": [0.121, 0.117, 0.126, 0.083, 0.067]}, "uniaxial_stress_along_[1 1 0]_unless_another_is_named": {"strain_%": [-1.0, 0.0, 1.0], "stress_GPa": [-1.19, 0.0, 1.14], "volume_change_per_unit_strain": 0.51, "band_gap_eV": [2.005, 2.091, 2.03], "rise_of_the_valence_top_beyond_its_mean_slope_meV": [62, 0, 31], "what_spin–orbit_coupling_would_add_to_that_rise_meV": [-25, 0, -3], "charge_0": {"direction": ["[1 -1 0]", null, "[1 1 0]"], "change_in_formation_energy_meV": [-44, 0, -24], "mean_distance_from_Zn_to_its_4_nearest_As_Å": [2.469, 2.48, 2.484]}, "charge_-1": {"change_in_formation_energy_meV": [-60, 0, -34], "mean_distance_from_Zn_to_its_4_nearest_As_Å": [2.46, 2.465, 2.47]}, "(0/-1)_above_the_valence_band_eV": [0.11, 0.126, 0.116]}}, "run_times": ["HSE06 relaxation and search for lower states of the perfect supercell, in the DFT code (256 atoms): 62 s on one H200.", "HSE06 relaxation and search for lower states, in the DFT code, 2 runs (256 atoms): 67 to 95 s each on one H100.", "HSE06 relaxations and searches for lower states under strain of the perfect supercell, in the DFT code, 3 runs (256 atoms): 112 to 215 s each on one H200.", "HSE06 relaxations and searches for lower states under strain of the perfect supercell, in the DFT code (256 atoms): 128 s on one H100.", "HSE06 relaxations and searches for lower states under strain, in the DFT code, 2 runs (256 atoms): 477 to 571 s each on one H100.", "DD-r²SCAN relaxation and search for lower states of the perfect supercell, in the DFT code (256 atoms): 93 s on one H100.", "DD-r²SCAN relaxation and search for lower states, in the DFT code, 2 runs (256 atoms): 94 to 116 s each on one H100.", "r²SCAN relaxation and search for lower states of the perfect supercell, in the DFT code (256 atoms): 180 s on 32 vCPUs (AMD EPYC).", "r²SCAN relaxation and search for lower states, in the DFT code, 2 runs (256 atoms): 315 to 558 s each on 32 vCPUs (AMD EPYC 9755)."]}